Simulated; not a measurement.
{"reaction": "Ni(CH2CHCH2)2 + PH3 → Ni(CH2CHCH2)(PH2) + CH3CHCH2", "what": "Protolysis in the gas: the PH2 of PH3 takes the place of CH2CHCH2 on Ni, and that leaves with its H.", "abbreviations": {"CH2CHCH2": "allyl"}, "about": "One reaction of two uncharged molecules in the gas. The first is a precursor for atomic layer or chemical vapour deposition, a fragment of one or the product of its earlier exchanges, and the other a co-reactant, etchant, by-product or radical that it may meet. Such reactions run where doses overlap, and are only analogues of those on a surface. The reaction was listed by rule, so the same pair may react faster in another way, and its molecules may never have been made. Each is taken as a monomer, though some, such as BH3 and many of Al's, dimerise. Formulas show which atoms are joined, and no multiple bonds.", "method": {"program": "PySCF 2.15.1, in Gaussian basis sets with density fitting. Elements beyond Kr have scalar-relativistic core potentials, and lighter ones no relativity.", "search": "The learned potential OrbMol-v2 searched each molecule's shapes, conformers and spins. It sought the path from random guesses with the bonds half made, and by drawing the free molecules together, and followed each saddle down on both sides. Isomers of one complex are taken to interconvert freely.", "structures": "The lowest few forms of each molecule and the lowest path's saddles were relaxed in ωB97X-D3(BJ), in def2-TZVP with def2-SVP on C and H. So were that path's intermediates, and the reactants' complex and the deepest one where the potential binds them by over 34 kJ/mol, in one whole spin. That functional also gave the harmonic vibrations (by finite differences), the dipoles, the Mayer bond orders and the Hirshfeld charges, whose free atoms are spherical, spin-restricted Hartree–Fock ones.", "energies": "Single points on those structures in def2-TZVPD, with no counterpoise correction. ωB97M-V is the main method, and each molecule has the spin that is lowest in it. Open shells are unrestricted, and so is a singlet saddle, pair's complex or molecule with a partly filled d shell, where ωB97X-D3(BJ) finds that lower. Those states were tested for stability only in that functional, from which the others start. The d⁰ molecules of Cr, Ru and Os were tested too, unless a doubt says otherwise, but are taken as open shells only where all four functionals prefer that by 8 kJ/mol or more, since exact exchange favours it. Other singlet molecules are restricted and untested. r²SCAN has no exact exchange, and usually puts barriers too low. Spin–orbit coupling is left out, but for the levels of free O, OH and halogen atoms, which are from separate first-order PBE0 runs in our DFT code.", "CCSD(T)": "On restricted Hartree–Fock orbitals with a frozen core, in def2-TZVPP, plus MP2's change on going to def2-QZVPP. It isn't extrapolated to a complete basis. Transition metals' outer s and p shells, and the d shells of Ga to Br and In to I, are correlated in these valence bases with no counterpoise correction, which overbinds their saddles and complexes (by up to 26 kJ/mol, or 39%, in a few tests in MP2).", "thermal_terms": "Ideal gases at 1 bar, of rigid rotors with unscaled harmonic vibrations, each in one conformer. The entropy of modes under about 100 cm⁻¹ is damped by Grimme's formula. All the methods share these terms.", "rates": "Transition-state theory from the free reactants over each saddle, with Eckart's tunnelling. That is in series with their meeting, as hard spheres 5 Å across, and with the products' parting, by detailed balance with such a meeting (or for a single product, with its falling apart at kT/h). They're forward rates, in the limit of high pressure, with any complex in a steady state. An error of 10 kJ/mol changes one eightfold at 300 °C. The shared entropies' error can be tenfold too, and isn't in the spread."}, "known_errors": ["Against measurements on small molecules, ωB97M-V missed three of our five marks. Its reaction enthalpies are off by 7 kJ/mol on average (8%) in 27 cases with no transition metal, which passed, and by 20 (24%) in 14 with one, which missed. Its 16 rates of abstraction are off threefold on average, which passed. Its 12 other rates are off twentyfold, and their changes between like cases by 106%, which missed. The worst are its only two of transition metals: Ti(NMe2)4 with NH3 is ten million times too slow, for no known reason, and Fe(CO)4 with H2, which changes spin, 20,000 times too fast. Its 20 activation energies are off by 7 kJ/mol (42%), which missed. In that order CCSD(T), which lacks that Ti case, is off by 6%, 16%, elevenfold, eightfold and 21%. Four more cases have no calculated rate. Nearly all the rates are of silanes and germanes, and none is of Mo, W, Ru, Rh or Ir, nor of an exchange between centres, a silylation, an addition to an oxo or a transfer of O.", "In 47 random cases with a rate, most of them small, a separate search from other random starts gave one over ten times higher in 1 (2%), by 300,000 times, and over ten times lower in 2.", "DFT refines only the potential's lowest saddle for a stage, unless that fails. "], "molecules": {"Ni(CH2CHCH2)2": {"spin": "singlet", "reacting_bonds": ["Ni–C 1.97 Å, order 0.49; summed over that group's 3 donor atoms, 1.75"], "charges_e": ["Ni +0.10"], "dipole_D": 0.0, "symmetry_number": 2}, "PH3": {"spin": "singlet", "reacting_bonds": ["H–P 1.42 Å, order 0.98"], "dipole_D": 0.72, "symmetry_number": 3}, "Ni(CH2CHCH2)(PH2)": {"spin": "singlet", "reacting_bonds": ["Ni–P 2.14 Å, order 1.01"], "charges_e": ["Ni +0.11"], "dipole_D": 3.08, "symmetry_number": 1}, "CH3CHCH2": {"spin": "singlet", "reacting_bonds": ["H–C 1.10 Å, order 0.96"], "dipole_D": 0.39, "symmetry_number": 1}}, "reaction_enthalpy_at_298_K_kJ_mol": {"ωB97M-V": 67.4, "PW6B95-D3(BJ)": 62.3, "PBE0-D3(BJ)": 61.1, "r²SCAN-D4": 68.8, "CCSD(T)": 78.2, "range": "17.1 kJ/mol, 25% of their mean size", "signs": "agree"}, "of_which_zero_point_kJ_mol": 5.2, "reaction_entropy_at_298_K_J_mol_K": 56.1, "ωB97M-V_reaction_free_energy_at_1_bar_kJ_mol": {"100 °C": 46.5, "200 °C": 41.1, "300 °C": 35.7, "400 °C": 30.4}, "paths": [{"whole_spin": "singlet", "tries": 168, "path": "The lowest found. A lower one may exist.", "stages": [{"saddle_between": "the reactants' complex and the products' complex, by descents in DFT", "imaginary_mode_cm-1": "1082i", "enthalpy_over_the_free_reactants_at_298_K_kJ_mol": {"ωB97M-V": 97.4, "PW6B95-D3(BJ)": 95.3, "PBE0-D3(BJ)": 78.0, "r²SCAN-D4": 59.2, "CCSD(T)": 77.9, "range": "38.2 kJ/mol, 47% of their mean size", "signs": "agree"}, "of_which_zero_point_kJ_mol": 2.5, "entropy_at_298_K_J_mol_K": -142.1, "parting": ["Ni–C 2.00 Å, order 0.47; summed over that group's 3 donor atoms, 1.47", "H–P 1.87 Å, order 0.38"], "forming": ["Ni–P 2.31 Å, order 0.68", "H–C 1.53 Å, order 0.32"], "other_bonds_between_the_two": ["Ni–H 1.56 Å, order 0.32"], "charge_on_the_first_reactants_atoms_e": 0.09, "structure_Å": "Ni 0.00 0.00 0.00; C -0.04 2.15 0.01; H 0.13 2.36 -1.05; H -0.88 2.69 0.47; C 0.94 1.57 0.80; H 0.87 1.59 1.89; C 1.92 0.70 0.15; H 2.41 1.11 -0.74; H 2.61 0.16 0.80; C -0.13 -1.30 1.70; H 0.64 -2.06 1.89; H -0.29 -0.57 2.49; C -1.10 -1.51 0.73; H -1.07 -2.41 0.10; C -1.91 -0.40 0.32; H -2.58 -0.52 -0.53; H -2.24 0.31 1.09; P 0.03 -0.53 -2.25; H 1.27 -0.24 -0.88; H 0.76 0.51 -2.88; H 1.04 -1.50 -2.50"}], "lowest_complexes_found": [{"what": "the products' complex", "enthalpy_over_the_free_reactants_at_298_K_kJ_mol": {"ωB97M-V": -46.8, "PW6B95-D3(BJ)": -43.7, "PBE0-D3(BJ)": -56.6, "r²SCAN-D4": -58.3, "range": "14.6 kJ/mol, 28% of their mean size", "signs": "agree"}, "entropy_at_298_K_J_mol_K": -138.7, "parting": ["Ni–C 2.04 Å, order 0.54; summed over that group's 3 donor atoms, 1.06", "H–P 3.90 Å, order 0.00"], "forming": ["Ni–P 2.21 Å, order 0.86", "H–C 1.10 Å, order 0.96"], "other_bonds_between_the_two": ["C–P 2.82 Å, order 0.20", "C–P 2.83 Å, order 0.13"], "charge_on_the_first_reactants_atoms_e": 0.13}]}], "rates": {"°C": [100, 200, 300, 400], "log10_rate_constant_cm3_per_molecule_and_s": {"ωB97M-V": [-27.2, -24.2, -22.3, -20.9], "PW6B95-D3(BJ)": [-26.9, -24.0, -22.1, -20.7], "PBE0-D3(BJ)": [-24.5, -22.1, -20.5, -19.4], "r²SCAN-D4": [-22.1, -20.2, -18.9, -18.0], "CCSD(T)": [-24.6, -22.2, -20.6, -19.4], "range": [5.1, 4.0, 3.4, 2.9]}, "ωB97M-V_log10_chance_per_collision": [-17.8, -14.9, -13.0, -11.6], "ωB97M-V_limited_at_300_°C_by": "a saddle", "ωB97M-V_tunnelling_factor_at_the_highest_saddle": [2.2, 1.6, 1.4, 1.3]}, "doubts": ["Some of these results are doubtful; see the notes after them."], "notes_on_the_results": {"doubts": ["CCSD(T) is unsure for Ni(CH2CHCH2)2, whose T1 diagnostic is 0.046.", "CCSD(T) is unsure for Ni(CH2CHCH2)(PH2), whose T1 diagnostic is 0.063.", "CCSD(T) is unsure for the singlet saddle, whose T1 diagnostic is 0.051."]}, "run_times": ["search over shapes, conformers and spins, with the learned potential OrbMol-v2, 4 runs (4 to 17 atoms): 14 to 75 s each on 4 vCPUs (AMD EPYC, Intel Xeon).", "ωB97X-D3(BJ) relaxations and vibrations, and single points in four functionals, in PySCF, 2 runs (12 to 17 atoms): 743 to 1,574 s each on 8 vCPUs (AMD EPYC, Intel Xeon).", "ωB97X-D3(BJ) relaxations and vibrations, and single points in four functionals, in PySCF, 2 runs (4 to 9 atoms): 21 to 117 s each on 4 vCPUs (AMD EPYC).", "search for a reaction's path, with the learned potential OrbMol-v2, 2 runs (21 atoms): 896 to 1,319 s each on 16 vCPUs (AMD EPYC).", "ωB97X-D3(BJ) saddle search and vibrations, and single points in four functionals, in PySCF (21 atoms): 3,883 s on 8 vCPUs (AMD EPYC).", "ωB97X-D3(BJ) relaxation of a complex, its vibrations, and single points in four functionals, in PySCF (21 atoms): 2,130 s on 8 vCPUs (Intel Xeon).", "CCSD(T) in a triple-zeta basis, and MP2 in that and a quadruple-zeta one, in PySCF, 2 runs (17 to 21 atoms): 2,393 to 7,699 s each on 32 vCPUs (AMD EPYC).", "CCSD(T) in a triple-zeta basis, and MP2 in that and a quadruple-zeta one, in PySCF, 2 runs (4 to 9 atoms): 7 to 78 s each on 4 vCPUs (AMD EPYC, Intel Xeon).", "CCSD(T) in a triple-zeta basis, and MP2 in that and a quadruple-zeta one, in PySCF (12 atoms): 3,045 s on 16 vCPUs (AMD EPYC)."]}